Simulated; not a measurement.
{"property": "how strain changes a point defect's energies", "host": "3C-SiC", "formula": "SiC", "defect": "a vacancy of C paired with an interstitial H", "symbol": "v_C–H_i", "method": "Plane-wave PAW DFT, in a supercell of 256 sites with one k-point away from Γ, Gaussian smearing of 0.01 eV and no symmetry, at 0 K and without vibrations, dispersion or spin–orbit coupling. Each charge starts from its own lowest site, structure and spin, which a search of many sites, rebonded shapes and random moves had found in r²SCAN and HSE06, without strain and with an older build. HSE06 relaxed the atoms to 0.005 eV/Å without strain, and to 0.01 at each strain of the series. DD-r²SCAN and r²SCAN each moved the atoms again, without strain. Each method has its own lattice and elastic constants, and its cutoff's middle is 510 eV in HSE06, 570 eV in DD-r²SCAN and 570 eV in r²SCAN. DD-r²SCAN is a dielectric-dependent global hybrid on r²SCAN, whose 15.3% of exact exchange is the inverse of r²SCAN's optical permittivity. G₀W₀ gives only the slope of the host's gap, on r²SCAN's orbitals and lattice and among 6×6×6 k-points. Each relaxed cell was searched for lower electronic states, with an open shell's net spin held. A strained one starts from the unstrained structure and magnetic order, so another form may come lower under strain. Dipoles come from the stress less the perfect supercell's, averaged over the defect's own symmetry. Charged formation energies have Kumagai and Oba's correction, with r²SCAN's static permittivity and its slope in the strain. Their dipoles take the band edge's own slope, in place of the program's estimated offset.", "known_error": "Against measurements, and as a share of their mean size, HSE06 missed the volumes of 12 dopants in Si, Ge, GaAs and diamond by 20% on average, the pressure shifts of 16 levels in Si, Ge, GaAs and InP by 19%, and the traceless dipoles of 6 defects in Si and diamond by 26%, with every clear sign right. Most of those levels' shifts are largely the band's own. No other host was checked, and so no oxide or nitride.", "definitions": "Strain and stress are positive in tension. The conventional cell's a lies along x and its b in the plane of x and y, and tensors are listed as xx, yy, zz, yz, xz and xy. The elastic dipole is minus the formation energy's slope in the strain, with the atoms' chemical potentials fixed. The relaxation volume is that energy's slope in the pressure, where 1 Å³ is 6.24 meV/GPa. It's the crystal's change of volume at a fixed number of sites. An atom's listed neighbours are only its nearest, and may leave out bonds that are over about a tenth longer. So these volumes and the series leave out the new site that a vacancy's atom may take elsewhere, which its formation volume and enthalpy would include. A charged defect's values depend on where its electrons go, and have the Fermi level tied to the valence band's top unless they name the conduction band. Where a strain splits either edge, dipoles and slopes take its mean, while the series takes the highest valence state and the lowest conduction one. Under biaxial strain the crystal is a film on the named plane with a free face, and under uniaxial stress a bar along the named direction with free sides, both by linear elasticity. Slopes are for the printed orientation under each equivalent plane or direction. The series takes at each sign the one that lowers the energy most, as if the defect could turn. Each charge is oriented and turned by itself, so the difference of two charges' printed slopes needn't be a level's.", "notes": ["By the search it can also take the charge +3, at which it wasn't strained."], "host_crystal": {"space_group": "F-43m", "a_b_c_Å": {"HSE06": [4.349, 4.349, 4.349], "DD-r²SCAN": [4.344, 4.344, 4.344], "r²SCAN": [4.357, 4.357, 4.357]}, "volume_per_atom_Å3": {"HSE06": 10.28, "DD-r²SCAN": 10.25, "r²SCAN": 10.34}, "bulk_modulus_GPa": {"HSE06": 232, "DD-r²SCAN": 235, "r²SCAN": 226}, "elastic_constants_in_HSE06_GPa": {"C11": 416, "C12": 140, "C44": 259}, "band_gap_eV": {"HSE06": 2.22, "DD-r²SCAN": 2.6, "r²SCAN": 1.72}, "gap_under_pressure_meV_per_GPa": {"HSE06": -2.6, "DD-r²SCAN": -1.9, "r²SCAN": -2.8, "G₀W₀": -0.7}, "dipole_to_add_per_unit_charge_for_the_conduction_band_in_HSE06_eV": [-0.6, -0.6, -0.6, 0.0, 0.0, 0.0]}, "states": [{"charge": 1, "net_spin_μB": 0, "structure_in_HSE06": {"point_group_within_0.04_Å": "mm2", "in_words": "One H lies between the sites, with 2 Si at 1.65 Å. A site of C, which in the perfect crystal has 4 neighbours at a mean 1.88 Å, is empty, with 2 Si at 1.86 Å and 2 Si at 2.07 Å from its middle.", "nearest_atoms_Å": ["H 0.00 0.00 -0.51", "Si -1.15 -1.15 -0.78", "Si 1.15 1.15 -0.78", "Si -1.00 0.99 1.72", "Si 0.99 -1.00 1.72"]}, "Bader_charges_and_volumes_in_HSE06": "H -0.79 e and 6.5 Å³; the perfect host's C -2.86 e and 16.3 Å³; the perfect host's Si +2.86 e and 4.3 Å³", "elastic_dipole_eV": {"HSE06": [-4.5, -4.5, 12.6, 0.0, 0.0, 3.4], "DD-r²SCAN": [-4.4, -4.4, 13.1, 0.0, 0.0, 3.4], "r²SCAN": [-3.7, -3.7, 12.8, 0.0, 0.0, 3.1]}, "relaxation_volume_Å3": {"HSE06": 0.8, "DD-r²SCAN": 1.0, "r²SCAN": 1.3}, "relaxation_volume_with_the_Fermi_level_at_the_conduction_band_Å3": {"HSE06": 0.4, "DD-r²SCAN": 0.7, "r²SCAN": 0.8}, "slopes_of_the_formation_energy": {"meV_per_%_of_biaxial_strain": {"(0 0 1)": {"HSE06": 175, "DD-r²SCAN": 173, "r²SCAN": 157}, "(0 1 0), (1 0 0)": {"HSE06": -111, "DD-r²SCAN": -116, "r²SCAN": -115}}, "meV_per_%_of_strain_under_uniaxial_stress": {"[1 1 0]": {"HSE06": 60, "DD-r²SCAN": 60, "r²SCAN": 54}, "[1 -1 0]": {"HSE06": 124, "DD-r²SCAN": 124, "r²SCAN": 113}, "[1 0 -1], [0 1 1], [0 1 -1], [1 0 1]": {"HSE06": -59, "DD-r²SCAN": -62, "r²SCAN": -61}}}}, {"charge": 0, "net_spin_μB": 1, "structure_in_HSE06": {"point_group_within_0.04_Å": "mm2", "in_words": "One H lies between the sites, with 2 Si at 1.64 Å. A site of C, which in the perfect crystal has 4 neighbours at a mean 1.88 Å, is empty, with 2 Si at 1.80 Å and 2 Si at 2.01 Å from its middle. The largest moments, in μB, are 0.21 on Si and 0.21 on Si.", "nearest_atoms_Å": ["H 0.00 0.46 0.00", "Si -1.14 0.74 1.14", "Si 1.14 0.74 -1.14", "Si -0.96 -1.64 -0.96", "Si 0.96 -1.64 0.96"]}, "Bader_charges_and_volumes_in_HSE06": "H -0.80 e and 6.2 Å³", "elastic_dipole_eV": {"HSE06": [-2.6, 10.6, -2.6, 0.0, -9.6, 0.0], "DD-r²SCAN": [-2.3, 10.8, -2.3, 0.0, -9.7, 0.0], "r²SCAN": [-2.0, 10.5, -2.0, 0.0, -9.1, 0.0]}, "relaxation_volume_Å3": {"HSE06": 1.2, "DD-r²SCAN": 1.4, "r²SCAN": 1.5}, "slopes_of_the_formation_energy": {"meV_per_%_of_biaxial_strain": {"(0 0 1), (1 0 0)": {"HSE06": -97, "DD-r²SCAN": -100, "r²SCAN": -98}, "(0 1 0)": {"HSE06": 123, "DD-r²SCAN": 116, "r²SCAN": 107}}, "meV_per_%_of_strain_under_uniaxial_stress": {"[1 1 0], [1 -1 0], [0 1 1], [0 1 -1]": {"HSE06": -51, "DD-r²SCAN": -53, "r²SCAN": -52}, "[1 0 -1]": {"HSE06": -25, "DD-r²SCAN": -29, "r²SCAN": -29}, "[1 0 1]": {"HSE06": 155, "DD-r²SCAN": 153, "r²SCAN": 142}}}}], "levels": [{"transition": "(+1/0)", "above_the_valence_band_eV": {"HSE06": 2.07, "DD-r²SCAN": 2.18, "r²SCAN": 1.64}, "growth_of_its_distance_from_the_valence_band_meV_per_GPa": {"HSE06": 3, "DD-r²SCAN": 3, "r²SCAN": 2}, "growth_of_its_distance_from_the_conduction_band_meV_per_GPa": {"HSE06": -5, "DD-r²SCAN": -4, "r²SCAN": -4}}], "agreement_of_the_methods": "Each of the defect's volumes and slopes has 3 methods. Of the 14 that aren't close to zero, they agree on every sign, and their range is a median 10% of the largest size.", "series_in_HSE06": {"hydrostatic_pressure": {"volume_change_%": [-1.5, 0.0, 1.5], "pressure_GPa": [3.59, 0.0, -3.37], "band_gap_eV": [2.214, 2.224, 2.232], "charge_+1": {"change_in_formation_energy_meV": [15, 0, -22], "the_same_at_the_conduction_band_meV": [5, 0, -14], "mean_distance_from_H_to_its_2_nearest_Si_Å": [1.635, 1.645, 1.655], "mean_distance_from_an_empty_site_of_C_to_its_neighbours_Å": [1.949, 1.965, 1.981]}, "charge_0": {"change_in_formation_energy_meV": [23, 0, -31], "mean_distance_from_H_to_its_2_nearest_Si_Å": [1.629, 1.64, 1.649], "mean_distance_from_an_empty_site_of_C_to_its_neighbours_Å": [1.89, 1.906, 1.922]}, "(+1/0)_above_the_valence_band_eV": [2.081, 2.073, 2.064]}, "biaxial_strain_on_(0 0 1)_unless_another_is_named": {"strain_%": [-2.0, -1.0, 0.0, 1.0, 2.0], "stress_GPa": [-9.89, -4.78, 0.0, 4.47, 8.65], "volume_change_per_unit_strain": 1.33, "band_gap_eV": [2.02, 2.123, 2.224, 2.052, 1.89], "rise_of_the_valence_top_beyond_its_mean_slope_meV": [89, 42, 0, 77, 153], "what_spin–orbit_coupling_would_add_to_that_rise_meV": [0, 0, 0, -4, -4], "charge_+1": {"plane": ["(0 0 1)", "(0 0 1)", null, "(0 1 0)", "(0 1 0)"], "change_in_formation_energy_meV": [-342, -153, 0, -39, -87], "the_same_at_the_conduction_band_meV": [-546, -254, 0, -210, -421], "mean_distance_from_H_to_its_2_nearest_Si_Å": [1.628, 1.637, 1.645, 1.655, 1.665], "mean_distance_from_an_empty_site_of_C_to_its_neighbours_Å": [1.939, 1.951, 1.965, 1.979, 1.994]}, "charge_0": {"plane": ["(0 1 0)", "(0 1 0)", null, "(0 0 1)", "(0 0 1)"], "change_in_formation_energy_meV": [-300, -136, 0, -106, -225], "mean_distance_from_H_to_its_2_nearest_Si_Å": [1.622, 1.631, 1.64, 1.647, 1.654], "mean_distance_from_an_empty_site_of_C_to_its_neighbours_Å": [1.884, 1.894, 1.906, 1.921, 1.936]}, "(+1/0)_above_the_valence_band_eV": [2.115, 2.09, 2.073, 2.006, 1.935], "notes": ["At -2% and +2%, (+1/0) lies in the conduction band, so the charge 0 isn't stable in the gap there, though the supercell holds it."]}, "uniaxial_stress_along_[1 1 0]_unless_another_is_named": {"strain_%": [-1.0, 0.0, 1.0], "stress_GPa": [-5.02, 0.0, 4.76], "volume_change_per_unit_strain": 0.7, "band_gap_eV": [2.122, 2.224, 2.128], "rise_of_the_valence_top_beyond_its_mean_slope_meV": [70, 0, 40], "what_spin–orbit_coupling_would_add_to_that_rise_meV": [-5, 0, -4], "charge_+1": {"direction": ["[1 -1 0]", null, "[1 0 -1]"], "change_in_formation_energy_meV": [-66, 0, -30], "the_same_at_the_conduction_band_meV": [-168, 0, -126], "mean_distance_from_H_to_its_2_nearest_Si_Å": [1.651, 1.645, 1.653], "mean_distance_from_an_empty_site_of_C_to_its_neighbours_Å": [1.956, 1.965, 1.973]}, "charge_0": {"direction": ["[1 0 1]", null, "[1 1 0]"], "change_in_formation_energy_meV": [-165, 0, -65], "mean_distance_from_H_to_its_2_nearest_Si_Å": [1.642, 1.64, 1.655], "mean_distance_from_an_empty_site_of_C_to_its_neighbours_Å": [1.898, 1.906, 1.916]}, "(+1/0)_above_the_valence_band_eV": [1.974, 2.073, 2.037]}}, "run_times": ["HSE06 relaxation and search for lower states of the perfect supercell, in the DFT code (256 atoms): 37 s on one H200.", "HSE06 relaxation and search for lower states, in the DFT code (256 atoms): 38 s on one H100.", "HSE06 relaxations and searches for lower states under strain of the perfect supercell, in the DFT code, 5 runs (256 atoms): 50 to 97 s each on one H200.", "HSE06 relaxations and searches for lower states under strain of the perfect supercell, in the DFT code, 2 runs (256 atoms): 57 to 106 s each on one H100.", "HSE06 relaxations and searches for lower states under strain, in the DFT code, 2 runs (256 atoms): 197 to 211 s each on one H200.", "HSE06 relaxation and search for lower states, in the DFT code (256 atoms): 49 s on one H200.", "DD-r²SCAN relaxation and search for lower states of the perfect supercell, in the DFT code (256 atoms): 44 s on one H200.", "DD-r²SCAN relaxation and search for lower states, in the DFT code, 2 runs (256 atoms): 48 to 57 s each on one H200.", "r²SCAN relaxation and search for lower states of the perfect supercell, in the DFT code (256 atoms): 160 s on 8 vCPUs (AMD EPYC).", "r²SCAN relaxation and search for lower states, in the DFT code, 2 runs (256 atoms): 278 to 299 s each on 8 vCPUs (AMD EPYC)."]}